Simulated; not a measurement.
{"material": "P-3m1 Ho₂O₂Se(01-11) on P4/nmm SnO(001)", "family": "junctions of semiconductors and insulators", "design": {"substrate": "SnO", "film": "Ho2O2Se", "fit": 1}, "method": "One abrupt interface between two stoichiometric slabs in vacuum, at 0 K, with the film strained to the substrate. Indices are on the axes of each space group's standard setting. Each crystal was relaxed beforehand in r²SCAN+rVV10 in VASP. The learned potential PET-MAD ranked its faces and endings, and with D3 chose the arrangement, and but for magnetic metals and some other magnets set the film's thinning and inner displacements and each slab's far face, which DFT holds as they are. r²SCAN+rVV10 in our DFT code (PAW, 480 eV, dipole correction) relaxed up to 6 Å on each side of the interface, and the same atoms of each slab alone, for up to three pairs of endings. The values are those of the pair with the highest work of separation less the cost of its two cuts, which is the potential's less what the bare slabs gain in DFT. Band edges are those of the unstrained bulk crystals in HSE06, plus any spin–orbit shift from r²SCAN in VASP, lined up by the atoms' potentials in each slab's middle, and followed to the interface along any field there.", "check_against_measurements": {"summary": "The valence offsets were compared with published measurements on 103 pairs, whatever face was measured, and the conduction offsets on 40, many of them derived from measured gaps. They were 0.91 and 0.93 eV off (root mean square). Half of the valence offsets were within 0.38 eV, but 19 missed by over 1 eV, and the worst by 3.9 eV. Sorted afterwards, those with a face that is said to be made neutral by a partly filled plane, or with a warning of a field, did no better than predicting no change, and those with a gap of over 6 eV were about 1.2 eV off. The work and the dipole are unchecked. About a fifth of the library was added after this comparison: most of its magnets, ordered alloys and semimetals, every crystal of over 24 atoms, and those with Pr, Nd or a noble gas.", "properties": {"valence offset": {"bar": "missed, with a mean error in a change of 0.92 eV, against a bar of 0.35 and 1.76 for predicting no change", "least_change_taken_as_resolved": "0.95 eV"}, "conduction offset": {"bar": "missed, with a mean error in a change of 0.70 eV, against a bar of 0.35 and 1.42 for predicting no change", "least_change_taken_as_resolved": "0.95 eV"}}}, "known_limit": "Where our DFT code holds a lanthanide's 4f shell in the core, it uses pslibrary's PAW files with an added f projector. That projector was set by agreement with VASP, so a repeat in VASP isn't wholly independent.", "warnings": ["The 4f electrons of Ho are held in the core, as for a trivalent atom, by pslibrary's PAW files with an added f projector that was set by agreement with VASP.", "Nothing tests how far the two crystals would react in time, or whether this interface could be grown. Other faces, endings or oxygen contents can give very different values."], "caution": "Some of these results are doubtful; see the notes after them.", "substrate": {"formula": "SnO", "space_group": "P4/nmm", "lattice_lengths_A": [3.797, 3.797, 4.771], "face": "(001)", "cells_in_the_ending": 1, "outer_planes_before_relaxing": "Sn, O₂ at 1.2 Å, Sn at 2.3 Å", "on_the_relaxed_bare_face": "each element's outermost atom lies at a depth of 0.0 Å for Sn and 1.2 Å for O", "hse06_gap_eV": 0.24, "r2scan_rvv10_gap_without_spin_orbit_coupling_eV": -0.01, "spin_orbit_coupling_included": true, "bare_ionisation_energy_eV": 4.37, "bare_electron_affinity_eV": 4.13}, "film": {"formula": "Ho2O2Se", "space_group": "P-3m1", "lattice_lengths_A": [3.79, 3.79, 6.744], "face": "(01-11)", "cells_in_the_ending": 1, "outer_planes_before_relaxing": "O, Ho₂Se at 0.9 Å, O at 1.7 Å, O at 3.0 Å", "on_the_relaxed_bare_face": "each element's outermost atom lies at a depth of 0.0 Å for O, 0.4 Å for Se and 0.6 Å for Ho", "note": "The lattice lengths are the unstrained crystal's, and the bare levels the strained film's.", "hse06_gap_eV": 2.96, "r2scan_rvv10_gap_without_spin_orbit_coupling_eV": 2.48, "spin_orbit_coupling_included": true, "bare_ionisation_energy_eV": 5.25, "bare_electron_affinity_eV": 2.28}, "fit": "2 cells of Ho₂O₂Se(01-11) on 4 of SnO(001), with [2-1-10] along [100], in 57.7 Å² and 150 atoms; the film is strained by +1.3% and +0.2% in the plane and −0.4% along its normal", "values": {"valence_offset_eV": -0.55, "conduction_offset_eV": 2.17, "work_of_separation_J_per_m2": 0.48, "shortest_distance_across_A": 3.26, "interface_dipole_eV": 0.33, "alignment": "straddling (type I), with the lower conduction edge in SnO and the higher valence edge in SnO"}, "standard_errors": {}, "definitions": {"valence_offset_eV": "The film's valence edge less the substrate's.", "conduction_offset_eV": "The film's conduction edge less the substrate's.", "work_of_separation_J_per_m2": "The energy to part the interface into two relaxed slabs, with the film still strained.", "shortest_distance_across_A": "The shortest distance between an atom of the substrate and one of the film.", "interface_dipole_eV": "How far joining raises the film's levels against the substrate's, from where a common vacuum level puts them."}, "search": ["the learned potential PET-MAD, with D3's dispersion, relaxed 32 placings, and has a work of separation of 0.47 J/m² for this one", "SnO ends, before relaxing and in one cell of its face, in Sn, O₂ at 1.2 Å, Sn at 2.3 Å", "Ho₂O₂Se ends, before relaxing and in one cell of its face, in O, Ho₂Se at 0.9 Å, O at 1.7 Å, O at 3.0 Å", "the potential has no spin, and was given Y in place of Ho"], "other_endings": [], "bonding": "shortest distance across 3.26 Å (O–Sn, the film's atom first); contacts within 1.17 times their covalent radii and 0.7 Å of both atoms' shortest: Ho–Sn 6.9 per nm² at 3.35–3.57 Å", "structure": {"cell_A": [[3.797, 0.0, 0.0], [0.0, 15.189, 0.0], [0.0, 0.0, 57.6]], "symbols": "Sn O O Sn Sn O O Sn Sn O O Sn Sn O O Sn Sn O O Sn Sn O O Sn Sn O O Sn Sn O O Sn Sn O O Sn Sn O O Sn Sn O O Sn Sn O O Sn Sn O O Sn Sn O O Sn Sn O O Sn Sn O O Sn Sn O O Sn Sn O O Sn Sn O O Sn Sn O O Sn O Ho Se Ho O O Ho Se Ho O O Ho Se Ho O O Ho Se Ho O O Ho Se Ho O O Ho Se Ho O O Ho Se Ho O O Ho Se Ho O O Ho Se Ho O O Ho Se Ho O O Ho Se Ho O O Ho Se Ho O O Ho Se Ho O O Ho Se Ho O", "substrate_atoms": 80, "positions_from_the_learned_potential_A": [[3.79, 1.9, 7.1], [3.79, 0.0, 8.27], [1.89, 1.9, 8.27], [1.89, 0.0, 9.42], [0.0, 1.9, 12.01], [0.0, 0.0, 13.16], [1.9, 1.9, 13.16], [1.9, 0.0, 14.31], [0.0, 1.9, 16.78], [0.0, 0.0, 17.93], [1.9, 1.9, 17.93], [1.9, 0.0, 19.08], [0.0, 1.9, 21.55], [0.0, 0.0, 22.7], [1.9, 1.9, 22.7], [1.9, 0.0, 23.85], [0.02, 1.91, 26.47], [0.07, 15.18, 27.59], [1.91, 1.92, 27.62], [1.96, 15.18, 28.74], [3.79, 5.7, 7.1], [3.79, 3.8, 8.27], [1.89, 5.7, 8.27], [1.89, 3.8, 9.42], [0.0, 5.7, 12.01], [0.0, 3.8, 13.16], [1.9, 5.7, 13.16], [1.9, 3.8, 14.31], [0.0, 5.7, 16.78], [0.0, 3.8, 17.93], [1.9, 5.7, 17.93], [1.9, 3.8, 19.08], [0.0, 5.7, 21.55], [0.0, 3.8, 22.7], [1.9, 5.7, 22.7], [1.9, 3.8, 23.85], [3.76, 5.67, 26.49], [3.78, 3.79, 27.68], [1.87, 5.67, 27.66], [1.88, 3.78, 28.8], [3.79, 9.5, 7.1], [3.79, 7.6, 8.27], [1.89, 9.5, 8.27], [1.89, 7.6, 9.42], [0.0, 9.49, 12.01], [0.0, 7.59, 13.16], [1.9, 9.49, 13.16], [1.9, 7.59, 14.31], [0.0, 9.49, 16.78], [0.0, 7.59, 17.93], [1.9, 9.49, 17.93], [1.9, 7.59, 19.08], [0.0, 9.49, 21.55], [0.0, 7.59, 22.7], [1.9, 9.49, 22.7], [1.9, 7.59, 23.85], [3.78, 9.5, 26.47], [3.73, 7.59, 27.59], [1.89, 9.51, 27.62], [1.84, 7.59, 28.75], [3.79, 13.29, 7.1], [3.79, 11.4, 8.27], [1.89, 13.29, 8.27], [1.89, 11.4, 9.42], [0.0, 13.29, 12.01], [0.0, 11.39, 13.16], [1.9, 13.29, 13.16], [1.9, 11.39, 14.31], [0.0, 13.29, 16.78], [0.0, 11.39, 17.93], [1.9, 13.29, 17.93], [1.9, 11.39, 19.08], [0.0, 13.29, 21.55], [0.0, 11.39, 22.7], [1.9, 13.29, 22.7], [1.9, 11.39, 23.85], [0.04, 13.27, 26.48], [0.02, 11.39, 27.67], [1.93, 13.27, 27.65], [1.92, 11.38, 28.79], [0.95, 1.46, 50.5], [2.85, 2.46, 49.91], [0.95, 4.84, 50.02], [0.95, 14.67, 49.55], [2.85, 0.44, 48.81], [2.85, 3.0, 47.71], [0.96, 4.01, 46.98], [0.95, 13.86, 46.79], [2.85, 0.96, 46.66], [0.95, 1.96, 45.96], [0.96, 4.45, 44.7], [2.85, 5.45, 43.97], [2.85, 0.12, 43.85], [0.95, 2.38, 43.74], [2.85, 3.38, 43.0], [2.85, 5.9, 41.76], [2.85, 14.5, 41.03], [0.95, 1.57, 40.91], [2.85, 3.83, 40.8], [0.95, 4.84, 40.06], [2.85, 14.95, 38.82], [0.96, 0.77, 38.09], [2.85, 3.03, 37.97], [0.95, 5.29, 37.86], [0.95, 13.89, 37.12], [0.94, 1.19, 35.87], [2.84, 2.19, 35.16], [0.96, 4.48, 35.02], [0.93, 14.33, 34.85], [2.83, 0.14, 34.13], [2.83, 2.7, 33.0], [0.95, 3.64, 32.24], [2.92, 5.9, 31.86], [2.8, 0.66, 31.93], [0.89, 1.64, 31.34], [2.85, 9.06, 50.5], [0.95, 10.05, 49.91], [2.85, 12.44, 50.02], [2.85, 7.08, 49.55], [0.96, 8.03, 48.81], [0.96, 10.59, 47.71], [2.85, 11.6, 46.98], [2.85, 6.26, 46.79], [0.95, 8.55, 46.66], [2.85, 9.55, 45.96], [2.85, 12.04, 44.7], [0.96, 13.05, 43.97], [0.95, 7.71, 43.85], [2.85, 9.97, 43.74], [0.95, 10.98, 43.0], [0.96, 13.5, 41.76], [0.96, 6.91, 41.03], [2.85, 9.17, 40.91], [0.95, 11.43, 40.8], [2.85, 12.43, 40.06], [0.96, 7.36, 38.82], [2.85, 8.36, 38.09], [0.95, 10.62, 37.97], [2.85, 12.88, 37.86], [2.85, 6.29, 37.12], [2.87, 8.79, 35.87], [0.97, 9.79, 35.16], [2.85, 12.07, 35.02], [2.88, 6.73, 34.85], [0.99, 7.74, 34.13], [0.98, 10.29, 33.0], [2.86, 11.23, 32.24], [0.88, 13.49, 31.86], [1.01, 8.26, 31.93], [2.92, 9.23, 31.34]], "relaxed_positions_A": [[3.79, 1.9, 7.1], [3.79, 0.0, 8.27], [1.89, 1.9, 8.27], [1.89, 0.0, 9.42], [0.0, 1.9, 12.01], [0.0, 0.0, 13.16], [1.9, 1.9, 13.16], [1.9, 0.0, 14.31], [0.0, 1.9, 16.78], [0.0, 0.0, 17.93], [1.9, 1.9, 17.93], [1.9, 0.0, 19.08], [0.0, 1.9, 21.55], [0.0, 0.0, 22.7], [1.9, 1.9, 22.7], [1.9, 0.0, 23.85], [0.02, 1.91, 26.41], [0.07, 15.19, 27.55], [1.91, 1.92, 27.55], [1.96, 15.2, 28.71], [3.79, 5.7, 7.1], [3.79, 3.8, 8.27], [1.89, 5.7, 8.27], [1.89, 3.8, 9.42], [0.0, 5.7, 12.01], [0.0, 3.8, 13.16], [1.9, 5.7, 13.16], [1.9, 3.8, 14.31], [0.0, 5.7, 16.78], [0.0, 3.8, 17.93], [1.9, 5.7, 17.93], [1.9, 3.8, 19.08], [0.0, 5.7, 21.55], [0.0, 3.8, 22.7], [1.9, 5.7, 22.7], [1.9, 3.8, 23.85], [3.76, 5.68, 26.44], [3.78, 3.79, 27.61], [1.87, 5.68, 27.61], [1.87, 3.78, 28.74], [3.79, 9.5, 7.1], [3.79, 7.6, 8.27], [1.89, 9.5, 8.27], [1.89, 7.6, 9.42], [0.0, 9.49, 12.01], [0.0, 7.59, 13.16], [1.9, 9.49, 13.16], [1.9, 7.59, 14.31], [0.0, 9.49, 16.78], [0.0, 7.59, 17.93], [1.9, 9.49, 17.93], [1.9, 7.59, 19.08], [0.0, 9.49, 21.55], [0.0, 7.59, 22.7], [1.9, 9.49, 22.7], [1.9, 7.59, 23.85], [3.78, 9.5, 26.41], [3.73, 7.59, 27.55], [1.89, 9.51, 27.55], [1.84, 7.6, 28.71], [3.79, 13.29, 7.1], [3.79, 11.4, 8.27], [1.89, 13.29, 8.27], [1.89, 11.4, 9.42], [0.0, 13.29, 12.01], [0.0, 11.39, 13.16], [1.9, 13.29, 13.16], [1.9, 11.39, 14.31], [0.0, 13.29, 16.78], [0.0, 11.39, 17.93], [1.9, 13.29, 17.93], [1.9, 11.39, 19.08], [0.0, 13.29, 21.55], [0.0, 11.39, 22.7], [1.9, 13.29, 22.7], [1.9, 11.39, 23.85], [0.04, 13.28, 26.44], [0.02, 11.39, 27.61], [1.93, 13.27, 27.61], [1.93, 11.37, 28.74], [0.95, 1.46, 50.38], [2.85, 2.46, 49.79], [0.95, 4.84, 49.9], [0.95, 14.67, 49.43], [2.85, 0.44, 48.69], [2.85, 3.0, 47.59], [0.95, 4.01, 46.86], [0.95, 13.85, 46.67], [2.85, 0.96, 46.54], [0.95, 1.96, 45.84], [0.96, 4.45, 44.58], [2.85, 5.45, 43.85], [2.85, 0.12, 43.73], [0.95, 2.38, 43.62], [2.85, 3.38, 42.88], [2.85, 5.9, 41.64], [2.85, 14.5, 40.91], [0.95, 1.57, 40.79], [2.85, 3.83, 40.68], [0.95, 4.84, 39.94], [2.85, 14.95, 38.7], [0.96, 0.76, 37.97], [2.85, 3.03, 37.85], [0.95, 5.29, 37.74], [0.95, 13.88, 37.0], [0.94, 1.19, 35.77], [2.84, 2.18, 35.07], [0.96, 4.48, 34.93], [0.93, 14.33, 34.76], [2.82, 0.14, 34.07], [2.82, 2.7, 32.94], [0.95, 3.63, 32.19], [2.94, 5.9, 31.79], [2.79, 0.67, 31.89], [0.88, 1.63, 31.32], [2.85, 9.06, 50.38], [0.95, 10.05, 49.79], [2.85, 12.44, 49.9], [2.85, 7.08, 49.43], [0.96, 8.03, 48.69], [0.95, 10.59, 47.59], [2.85, 11.6, 46.86], [2.85, 6.26, 46.67], [0.95, 8.55, 46.54], [2.85, 9.55, 45.84], [2.85, 12.04, 44.58], [0.96, 13.04, 43.85], [0.95, 7.71, 43.73], [2.85, 9.97, 43.62], [0.95, 10.98, 42.88], [0.96, 13.5, 41.64], [0.96, 6.9, 40.91], [2.85, 9.17, 40.79], [0.95, 11.43, 40.68], [2.85, 12.43, 39.94], [0.96, 7.36, 38.7], [2.85, 8.36, 37.97], [0.95, 10.62, 37.85], [2.85, 12.88, 37.74], [2.85, 6.29, 37.0], [2.87, 8.79, 35.77], [0.97, 9.78, 35.07], [2.85, 12.07, 34.93], [2.88, 6.74, 34.76], [0.98, 7.73, 34.07], [0.98, 10.29, 32.94], [2.86, 11.22, 32.19], [0.87, 13.49, 31.79], [1.02, 8.27, 31.89], [2.93, 9.22, 31.32]], "largest_force_eV_per_A": 0.042}, "notes_on_the_results": {"warnings": ["r²SCAN all but closes SnO's gap, so its edges are less sure."]}, "run_times": ["structure search with the learned potential PET-MAD and D3 (150 atoms): 210 s on 16 vCPUs (Intel Xeon).", "r²SCAN+rVV10 potentials and edges of a bulk crystal in our DFT code, 2 runs (4 to 5 atoms): 5 to 7 s each on 16 vCPUs (AMD EPYC, Intel Xeon).", "HSE06 band edges of a bulk crystal in our DFT code (4 atoms): 8 s on 16 vCPUs (AMD EPYC).", "HSE06 band edges of a bulk crystal in our DFT code (5 atoms): 34 s on 16 vCPUs (AMD EPYC).", "r²SCAN+rVV10 relaxation of a slab in our DFT code, 3 runs (70 to 150 atoms): 95 to 985 s each on 16 vCPUs (AMD EPYC, Intel Xeon).", "r²SCAN+rVV10 single point of a slab in our DFT code, 3 runs (70 to 150 atoms): 62 to 344 s each on 16 vCPUs (AMD EPYC, Intel Xeon)."]}